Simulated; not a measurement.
{"reaction": "Ir(CH2CHCH2)(CO)3 + Si2H6 → Ir(SiH3)(CO)3 + SiH3CH2CHCH2", "what": "Silylation in the gas: CH2CHCH2 on Ir changes places with SiH3 on the Si of Si2H6.", "abbreviations": {"CH2CHCH2": "allyl"}, "about": "One reaction of two uncharged molecules in the gas. The first is a precursor for atomic layer or chemical vapour deposition, a fragment of one or the product of its earlier exchanges, and the other a co-reactant, etchant, by-product or radical that it may meet. Such reactions run where doses overlap, and are only analogues of those on a surface. The reaction was listed by rule, so the same pair may react faster in another way, and its molecules may never have been made. Each is taken as a monomer, though some, such as BH3 and many of Al's, dimerise. Formulas show which atoms are joined, and no multiple bonds.", "method": {"program": "PySCF 2.15.1, in Gaussian basis sets with density fitting. Elements beyond Kr have scalar-relativistic core potentials, and lighter ones no relativity.", "search": "The learned potential OrbMol-v2 searched each molecule's shapes, conformers and spins. It sought the path from random guesses with the bonds half made, and by drawing the free molecules together, and followed each saddle down on both sides. Isomers of one complex are taken to interconvert freely.", "structures": "The lowest few forms of each molecule and the lowest path's saddles were relaxed in ωB97X-D3(BJ), in def2-TZVP with def2-SVP on C and H. So were that path's intermediates, and the reactants' complex and the deepest one where the potential binds them by over 34 kJ/mol, in one whole spin. That functional also gave the harmonic vibrations (by finite differences), the dipoles, the Mayer bond orders and the Hirshfeld charges, whose free atoms are spherical, spin-restricted Hartree–Fock ones.", "energies": "Single points on those structures in def2-TZVPD, with no counterpoise correction. ωB97M-V is the main method, and each molecule has the spin that is lowest in it. Open shells are unrestricted, and so is a singlet saddle, pair's complex or molecule with a partly filled d shell, where ωB97X-D3(BJ) finds that lower. Those states were tested for stability only in that functional, from which the others start. The d⁰ molecules of Cr, Ru and Os were tested too, unless a doubt says otherwise, but are taken as open shells only where all four functionals prefer that by 8 kJ/mol or more, since exact exchange favours it. Other singlet molecules are restricted and untested. r²SCAN has no exact exchange, and usually puts barriers too low. Spin–orbit coupling is left out, but for the levels of free O, OH and halogen atoms, which are from separate first-order PBE0 runs in our DFT code.", "CCSD(T)": "On restricted Hartree–Fock orbitals with a frozen core, in def2-TZVPP, plus MP2's change on going to def2-QZVPP. It isn't extrapolated to a complete basis. Transition metals' outer s and p shells, and the d shells of Ga to Br and In to I, are correlated in these valence bases with no counterpoise correction, which overbinds their saddles and complexes (by up to 26 kJ/mol, or 39%, in a few tests in MP2).", "thermal_terms": "Ideal gases at 1 bar, of rigid rotors with unscaled harmonic vibrations, each in one conformer. The entropy of modes under about 100 cm⁻¹ is damped by Grimme's formula. All the methods share these terms."}, "known_errors": ["Against measurements on small molecules, ωB97M-V missed three of our five marks. Its reaction enthalpies are off by 7 kJ/mol on average (8%) in 27 cases with no transition metal, which passed, and by 20 (24%) in 14 with one, which missed. Its 16 rates of abstraction are off threefold on average, which passed. Its 12 other rates are off twentyfold, and their changes between like cases by 106%, which missed. The worst are its only two of transition metals: Ti(NMe2)4 with NH3 is ten million times too slow, for no known reason, and Fe(CO)4 with H2, which changes spin, 20,000 times too fast. Its 20 activation energies are off by 7 kJ/mol (42%), which missed. In that order CCSD(T), which lacks that Ti case, is off by 6%, 16%, elevenfold, eightfold and 21%. Four more cases have no calculated rate. Nearly all the rates are of silanes and germanes, and none is of Mo, W, Ru, Rh or Ir, nor of an exchange between centres, a silylation, an addition to an oxo or a transfer of O.", "In 47 random cases with a rate, most of them small, a separate search from other random starts gave one over ten times higher in 1 (2%), by 300,000 times, and over ten times lower in 2.", "DFT refines only the potential's lowest saddle for a stage, unless that fails. "], "molecules": {"Ir(CH2CHCH2)(CO)3": {"spin": "singlet", "reacting_bonds": ["Ir–C 2.13 Å, order 0.48; summed over that group's 3 donor atoms, 1.79"], "charges_e": ["Ir +0.07"], "dipole_D": 1.85, "symmetry_number": 1}, "Si2H6": {"spin": "singlet", "reacting_bonds": ["Si–Si 2.33 Å, order 0.95"], "charges_e": ["Si +0.20"], "dipole_D": 0.0, "symmetry_number": 6}, "Ir(SiH3)(CO)3": {"spin": "singlet", "reacting_bonds": ["Ir–Si 2.44 Å, order 0.73"], "charges_e": ["Ir -0.10"], "dipole_D": 1.49, "symmetry_number": 2}, "SiH3CH2CHCH2": {"spin": "singlet", "reacting_bonds": ["Si–C 1.88 Å, order 1.03"], "charges_e": ["Si +0.31"], "dipole_D": 0.57, "symmetry_number": 1}}, "reaction_enthalpy_at_298_K_kJ_mol": {"ωB97M-V": -27.3, "PW6B95-D3(BJ)": -27.4, "PBE0-D3(BJ)": -16.9, "r²SCAN-D4": -15.0, "CCSD(T)": -13.8, "range": "13.6 kJ/mol, 68% of their mean size", "signs": "agree"}, "of_which_zero_point_kJ_mol": -0.8, "reaction_entropy_at_298_K_J_mol_K": 46.6, "ωB97M-V_reaction_free_energy_at_1_bar_kJ_mol": {"100 °C": -44.2, "200 °C": -48.1, "300 °C": -51.8, "400 °C": -55.4}, "paths": [{"whole_spin": "singlet", "tries": 216, "path": "The lowest found, which DFT didn't confirm whole, so it has no rate. A lower one may exist.", "stages": [{"no_saddle_in_DFT": "The potential has one between the reactants' complex and an intermediate that of the reacting bonds has only the old Ir–C and the new Ir–Si. DFT converged one from it, but its descents didn't reach those minima.", "electronic_energy_of_the_potentials_saddle_over_the_free_reactants_kJ_mol": {"ωB97M-V": 71.3, "PW6B95-D3(BJ)": 64.4, "PBE0-D3(BJ)": 69.7, "r²SCAN-D4": 72.6, "range": "8.2 kJ/mol, 12% of their mean size", "signs": "agree"}}, {"saddle_between": "an intermediate that of the reacting bonds has only the old Ir–C and the new Ir–Si and the products' complex, by descents on the potential, whose saddle is like this one", "imaginary_mode_cm-1": "322i", "enthalpy_over_the_free_reactants_at_298_K_kJ_mol": {"ωB97M-V": 56.2, "PW6B95-D3(BJ)": 63.0, "PBE0-D3(BJ)": 65.8, "r²SCAN-D4": 73.0, "range": "16.8 kJ/mol, 26% of their mean size", "signs": "agree"}, "of_which_zero_point_kJ_mol": 5.6, "entropy_at_298_K_J_mol_K": -168.9, "parting": ["Ir–C 2.39 Å, order 0.23; summed over that group's 3 donor atoms, 0.25", "Si–Si 3.42 Å, order 0.05"], "forming": ["Ir–Si 2.43 Å, order 0.75", "Si–C 2.11 Å, order 0.76"], "other_bonds_between_the_two": ["Ir–Si 2.59 Å, order 0.38"], "charge_on_the_first_reactants_atoms_e": 0.13, "structure_Å": "Ir 0.00 0.00 0.00; C 2.93 1.35 -2.24; H 2.47 0.45 -2.66; H 3.43 2.01 -2.95; C 2.89 1.62 -0.93; H 3.38 2.54 -0.58; C 2.25 0.80 0.15; H 1.67 1.48 0.79; H 3.00 0.45 0.88; C -1.02 1.49 0.76; O -1.72 2.26 1.21; C -0.21 0.53 -1.89; O -0.37 0.81 -2.98; C -0.77 -1.71 -0.20; O -1.27 -2.73 -0.32; Si 0.25 -0.72 2.31; H 0.15 -2.19 2.48; H 1.59 -0.30 2.80; H -0.75 -0.11 3.22; Si 2.24 -1.22 -0.43; H 2.21 -2.13 0.74; H 3.69 -1.07 -0.75; H 1.76 -1.93 -1.66"}], "lowest_complexes_found": [{"what": "the products' complex", "enthalpy_over_the_free_reactants_at_298_K_kJ_mol": {"ωB97M-V": -113.4, "PW6B95-D3(BJ)": -95.9, "PBE0-D3(BJ)": -102.9, "r²SCAN-D4": -95.2, "range": "18.2 kJ/mol, 18% of their mean size", "signs": "agree"}, "entropy_at_298_K_J_mol_K": -169.9, "parting": ["Ir–C 2.17 Å, order 0.64; summed over that group's 3 donor atoms, 1.23", "Si–Si 4.96 Å, order 0.00"], "forming": ["Ir–Si 2.42 Å, order 0.79", "Si–C 1.88 Å, order 1.04"], "charge_on_the_first_reactants_atoms_e": 0.06}, {"what": "an intermediate that of the reacting bonds has only the old Ir–C and the new Ir–Si", "enthalpy_over_the_free_reactants_at_298_K_kJ_mol": {"ωB97M-V": -91.1, "PW6B95-D3(BJ)": -70.8, "PBE0-D3(BJ)": -73.6, "r²SCAN-D4": -63.9, "range": "27.2 kJ/mol, 36% of their mean size", "signs": "agree"}, "entropy_at_298_K_J_mol_K": -156.4, "parting": ["Ir–C 2.18 Å, order 0.71; summed over that group's 3 donor atoms, 0.79", "Si–Si 3.10 Å, order 0.18"], "forming": ["Ir–Si 2.42 Å, order 0.70", "Si–C 3.03 Å, order 0.10"], "other_bonds_between_the_two": ["Ir–Si 2.41 Å, order 0.70"], "charge_on_the_first_reactants_atoms_e": 0.17}]}], "doubts": ["Some of these results are doubtful; see the notes after them."], "notes_on_the_results": {"doubts": ["On the potential the singlet saddle's descent towards the reactants stops in a strained form, about 36 kJ/mol over them. The way between the two wasn't sought, so the barrier may be higher."]}, "run_times": ["search over shapes, conformers and spins, with the learned potential OrbMol-v2, 4 runs (8 to 15 atoms): 16 to 67 s each on 4 vCPUs (AMD EPYC, Intel Xeon).", "ωB97X-D3(BJ) relaxations and vibrations, and single points in four functionals, in PySCF, 2 runs (11 to 15 atoms): 433 to 1,408 s each on 8 vCPUs (AMD EPYC).", "ωB97X-D3(BJ) relaxations and vibrations, and single points in four functionals, in PySCF, 2 runs (8 to 12 atoms): 60 to 223 s each on 4 vCPUs (AMD EPYC, Intel Xeon).", "search for a reaction's path, with the learned potential OrbMol-v2, 2 runs (23 atoms): 473 to 1,956 s each on 16 vCPUs (AMD EPYC, Intel Xeon).", "ωB97X-D3(BJ) saddle search and vibrations, and single points in four functionals, in PySCF, 2 runs (23 atoms): 2,353 to 6,431 s each on 16 vCPUs (AMD EPYC).", "ωB97X-D3(BJ) relaxation of a complex, its vibrations, and single points in four functionals, in PySCF, 2 runs (23 atoms): 4,053 to 5,611 s each on 16 vCPUs (AMD EPYC).", "CCSD(T) in a triple-zeta basis, and MP2 in that and a quadruple-zeta one, in PySCF (15 atoms): 4,898 s on 32 vCPUs (AMD EPYC).", "CCSD(T) in a triple-zeta basis, and MP2 in that and a quadruple-zeta one, in PySCF (8 atoms): 59 s on 4 vCPUs (AMD EPYC).", "CCSD(T) in a triple-zeta basis, and MP2 in that and a quadruple-zeta one, in PySCF (11 atoms): 1,909 s on 16 vCPUs (AMD EPYC).", "CCSD(T) in a triple-zeta basis, and MP2 in that and a quadruple-zeta one, in PySCF (12 atoms): 267 s on 8 vCPUs (AMD EPYC)."]}